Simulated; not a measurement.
{"material": "I4₁md NbAs(001) on P-3m1 Ag₂BaS₂(10-11)", "family": "metals on semiconductors and insulators", "design": {"substrate": "Ag2BaS2", "film": "NbAs", "fit": 1}, "method": "One abrupt interface between two stoichiometric slabs in vacuum, at 0 K, with the film strained to the substrate. The bulk runs that line the slabs up are on that build too, but HSE06's edges are from an earlier one, and keep the places that they have there against the middle of r²SCAN+rVV10's gap. Indices are on the axes of each space group's standard setting. Each crystal was relaxed beforehand in r²SCAN+rVV10 in VASP. The learned potential PET-MAD ranked its faces and endings, and with D3 chose the arrangement, and but for magnetic metals and some other magnets set the film's thinning and inner displacements and each slab's far face, which DFT holds as they are. On earlier builds of our DFT code (PAW, 480 eV, dipole correction), r²SCAN+rVV10 first relaxed up to 6 Å on each side of the interface, and the same atoms of each slab alone, for up to three pairs of endings. The reported pair is the one that then had the highest work of separation less the cost of its two cuts, which is the potential's less what the bare slabs gain in DFT. The (001) of NbAs is cut with its metal outermost. Wherever its bare slab's outer plane isn't yet wholly of As, the method starts that slab again with its outer bilayer slid and turned over, so that each Nb lies over an atom of As in the next bilayer, and each As over one of Nb. The film is then joined to the substrate again. PET-MAD, with D3, tries 48 placings of the two relaxed slabs as rigid bodies, and r²SCAN+rVV10 relaxes the best. That cell ends 0.43 J/m² below the first, so it's reported, and its positions from the learned potential are that placing's. In the reported joined cell, NbAs's outer plane is wholly of As. The other bare slab is the search's own, and may not be its lowest. Band edges are those of the unstrained bulk crystals in HSE06, plus any spin–orbit shift, lined up by the atoms' potentials in each slab's middle, and followed to the interface along any field there. The spin–orbit shifts of Ag₂BaS₂ are from r²SCAN in VASP.", "check_against_measurements": {"summary": "The barriers were compared with published measurements on 249 pairs, whatever face was measured and with a pair's two barriers related by its measured gap, and were 0.45 eV off for electrons and 0.53 for holes (root mean square), with the largest misses on wide gaps. Their differences between two substrates under one metal beat predicting none, though for electrons only narrowly without the gaps of over 5 eV, but those between two metals on one substrate didn't: they were 0.44 eV off against 0.38, though 70% of those measured at 0.2 eV or more had the right sign. The works were compared with those of 62 pairs, mostly from liquid drops on ceramics or glass and then raised by 28% (the median by which the solid metals' calculated surface energies exceed their liquids' measured surface tensions), and were 0.76 J/m² too high on average, most of all on nitrides, SiC and diamond, and their differences were worse than predicting none (1.04 against 0.54 J/m²). The dipole is unchecked. Where two metals' barriers were calculated to differ by 0.65 eV or more, the measured difference was typically a third of that, so a ranking of metals is the calculation's, and may not hold in real contacts. The 25 electron barriers that were calculated at 0.6 eV or less, with 1.5 eV or more for holes, were 0.5 eV too low on average. About a fifth of the library was added after this comparison: most of its magnets, ordered alloys and semimetals, every crystal of over 24 atoms, and those with Pr, Nd or a noble gas. Eleven electron barriers with those metals, seven of them Cr's, were then 0.77 eV off, or 0.43 without Cr on BN, which was 2.2 eV too low. Three more were stopped unfinished.", "properties": {"electron barrier": {"bar": "missed, with an error in a change of substrate of 0.63 eV, against a bar of 0.40 and 1.31 for predicting no change", "least_change_taken_as_resolved": "0.65 eV"}, "hole barrier": {"bar": "missed, with an error in a change of substrate of 0.80 eV, against a bar of 0.40 and 1.71 for predicting no change", "least_change_taken_as_resolved": "0.8 eV"}}, "failed": {"a barrier's change between two metals on one substrate": "an error of 0.44 eV, against a bar of 0.40 and 0.38 for predicting no change", "work of separation": "an error in a change of 1.04 J/m², against a bar of 0.45 and 0.54 for predicting no change"}}, "known_limit": "Against measurements of liquid metals on crystals with a gap, this method's works of separation did worse than predicting no change. They are those of ideal, clean faces, and can be many times the measured ones, above all on diamond, SiC and nitrides.", "warnings": ["Nothing tests how far the two crystals would react in time, or whether this interface could be grown. Other faces, endings or oxygen contents can give very different values."], "caution": "Some of these results are doubtful; see the notes after them.", "substrate": {"formula": "Ag2BaS2", "space_group": "P-3m1", "lattice_lengths_A": [4.353, 4.353, 7.203], "face": "(10-11)", "cells_in_the_ending": 1, "outer_planes_before_relaxing": "Ag, BaS at 0.8 Å, S at 1.2 Å, Ag at 1.9 Å", "on_the_relaxed_bare_face": "each element's outermost atom lies at a depth of 0.0 Å for S, 0.2 Å for Ag and 0.3 Å for Ba", "hse06_gap_eV": 1.99, "r2scan_rvv10_gap_without_spin_orbit_coupling_eV": 1.36, "spin_orbit_coupling_included": true, "bare_ionisation_energy_eV": 4.83, "bare_electron_affinity_eV": 2.84}, "film": {"formula": "NbAs", "space_group": "I4_1md", "lattice_lengths_A": [3.454, 3.454, 11.718], "face": "(001)", "cells_in_the_ending": 1, "outer_planes_before_relaxing": "Nb, As at 1.0 Å, Nb at 2.9 Å", "on_the_relaxed_bare_face": "each element's outermost atom lies at a depth of 0.0 Å for As and 1.0 Å for Nb", "note": "The lattice lengths are the unstrained crystal's, and the bare levels the strained film's.", "bare_work_function_eV": 4.47}, "fit": "12 cells of NbAs(001) on 4 of Ag₂BaS₂(10-11), with [010] along [01-1-1], in 141.5 Å² and 236 atoms; the film is strained by +1.6% and −2.6% in the plane and +0.8% along its normal", "values": {"electron_barrier_eV": 1.3, "hole_barrier_eV": 0.69, "work_of_separation_J_per_m2": 0.55, "shortest_distance_across_A": 2.75, "interface_dipole_eV": 0.32}, "standard_errors": {}, "definitions": {"electron_barrier_eV": "The substrate's conduction edge less the Fermi level.", "hole_barrier_eV": "The Fermi level less the substrate's valence edge.", "work_of_separation_J_per_m2": "The energy to part the interface into two relaxed slabs, with the film still strained.", "shortest_distance_across_A": "The shortest distance between an atom of the substrate and one of the film.", "interface_dipole_eV": "How far joining raises the film's levels against the substrate's, from where a common vacuum level puts them."}, "search": ["the learned potential PET-MAD, with D3's dispersion, relaxed 32 placings, and has a work of separation of 2.04 J/m² for the first joined cell, against its own bare slabs", "Ag₂BaS₂ ends, before relaxing and in one cell of its face, in Ag, BaS at 0.8 Å, S at 1.2 Å, Ag at 1.9 Å", "NbAs ends, before relaxing and in one cell of its face, in Nb, As at 1.0 Å, Nb at 2.9 Å"], "other_endings": [], "bonding": "shortest distance across 2.75 Å (As–Ag, the film's atom first); contacts within 1.17 times their covalent radii and 0.7 Å of both atoms' shortest: As–Ag 2.8 per nm² at 2.75–2.93 Å, As–Ba 6.4 per nm² at 3.53–3.85 Å, Nb–Ba 2.1 per nm² at 3.99–4.15 Å", "structure": {"cell_A": [[-6.529, 8.13, 0.0], [-10.882, -8.13, 0.0], [0.0, 0.0, 48.0]], "symbols": "Ag S Ba S Ag Ag S Ba S Ag Ag S Ba S Ag Ag S Ba S Ag Ag S Ba S Ag Ag S Ba S Ag Ag S Ba S Ag Ag S Ba S Ag Ag S Ba S Ag Ag S Ba S Ag Ag S Ba S Ag Ag S Ba S Ag Ag S Ba S Ag Ag S Ba S Ag Ag S Ba S Ag Ag S Ba S Ag Ag S Ba S Ag Ag S Ba S Ag Ag S Ba S Ag Ag S Ba S Ag Ag S Ba S Ag Ag S Ba S Ag Ag S Ba S Ag Ag S Ba S Ag Ag S Ba S Ag Ag S Ba S Ag Ag S Ba S Ag Ag S Ba S Ag As Nb As Nb As Nb As Nb As Nb As Nb As Nb As Nb As Nb As Nb As Nb As Nb As Nb As Nb As Nb As Nb As Nb As Nb As Nb As Nb As Nb As Nb As Nb As Nb As Nb As Nb As Nb As Nb As Nb As Nb As Nb As Nb As Nb As Nb As Nb As Nb As Nb As Nb As Nb As Nb As Nb As Nb As Nb As Nb As Nb As Nb As Nb As Nb", "substrate_atoms": 140, "positions_from_the_learned_potential_A": [[-13.06, 2.37, 7.58], [-10.88, 3.65, 7.4], [-6.53, -2.33, 7.66], [-4.36, -0.15, 8.02], [-10.88, 1.09, 8.91], [-10.88, 3.97, 10.0], [-6.53, -2.82, 10.78], [-4.35, -0.63, 11.11], [-10.88, 1.63, 11.41], [-13.06, 2.96, 12.08], [-6.53, -2.43, 13.48], [-4.35, -1.08, 14.19], [-10.88, 1.14, 14.45], [-6.53, -4.78, 14.71], [-10.88, 4.71, 15.42], [-4.35, -0.68, 16.82], [-10.88, 0.67, 17.53], [-13.06, 2.89, 17.79], [-4.35, -3.03, 18.05], [-6.53, -1.68, 18.76], [-10.88, 1.07, 20.16], [-13.06, 2.42, 20.87], [-10.88, 4.63, 21.13], [-6.53, -1.28, 21.39], [-13.06, 0.07, 22.1], [-13.06, 2.81, 23.5], [-10.88, 4.15, 24.18], [-6.53, -1.72, 24.46], [-13.05, 0.48, 24.79], [-10.88, 1.84, 25.56], [-10.88, 4.71, 26.69], [-6.52, -2.21, 27.55], [-13.05, -0.03, 27.89], [-10.88, 2.13, 28.15], [-6.52, -4.73, 27.96], [-8.71, 2.37, 7.58], [-6.53, 3.65, 7.4], [-8.71, 5.8, 7.66], [-6.53, 7.98, 8.02], [-6.53, 1.09, 8.91], [-6.53, 3.97, 10.0], [-8.71, 5.31, 10.78], [-6.53, 7.5, 11.11], [-6.53, 1.63, 11.41], [-8.71, 2.96, 12.08], [-8.71, 5.7, 13.48], [-6.53, 7.05, 14.19], [-6.53, 1.14, 14.45], [-8.71, 3.35, 14.71], [-6.53, 4.71, 15.42], [-6.53, 7.45, 16.82], [-6.53, 0.67, 17.53], [-8.71, 2.89, 17.79], [-6.53, 5.1, 18.05], [-8.71, 6.45, 18.76], [-6.53, 1.07, 20.16], [-8.71, 2.42, 20.87], [-6.53, 4.63, 21.13], [-2.18, -1.28, 21.39], [-8.71, 0.07, 22.1], [-8.71, 2.81, 23.5], [-6.53, 4.15, 24.18], [-8.7, 6.41, 24.46], [-8.7, 0.48, 24.79], [-6.53, 1.84, 25.55], [-6.52, 4.7, 26.69], [-8.7, 5.92, 27.55], [-8.7, -0.03, 27.89], [-6.52, 2.14, 28.14], [-8.7, 3.4, 27.96], [-4.35, 2.37, 7.58], [-13.06, -4.48, 7.4], [-15.24, -2.33, 7.66], [-13.06, -0.15, 8.02], [-2.18, 1.09, 8.91], [-13.06, -4.16, 10.0], [-4.35, 5.31, 10.78], [-13.06, -0.63, 11.11], [-2.18, 1.63, 11.41], [-4.35, 2.96, 12.08], [-15.23, -2.43, 13.48], [-13.06, -1.08, 14.19], [-2.18, 1.14, 14.45], [-4.35, 3.35, 14.71], [-13.06, -3.42, 15.42], [-13.06, -0.68, 16.82], [-2.18, 0.67, 17.53], [-4.35, 2.89, 17.79], [-13.06, -3.03, 18.05], [-15.23, -1.68, 18.76], [-2.18, 1.07, 20.16], [-4.35, 2.42, 20.87], [-13.06, -3.5, 21.13], [-15.23, -1.28, 21.39], [-4.35, 0.07, 22.1], [-4.35, 2.81, 23.5], [-13.06, -3.98, 24.18], [-15.23, -1.72, 24.46], [-4.35, 0.48, 24.79], [-2.18, 1.84, 25.56], [-13.05, -3.42, 26.69], [-15.23, -2.21, 27.55], [-4.35, -0.02, 27.89], [-2.17, 2.13, 28.15], [-4.34, 3.4, 27.96], [-10.88, -5.76, 7.58], [-8.71, -4.48, 7.4], [-10.88, -2.33, 7.66], [-8.71, -0.15, 8.02], [-15.24, 1.09, 8.91], [-8.71, -4.16, 10.0], [-10.88, -2.82, 10.78], [-8.71, -0.63, 11.11], [-8.71, -6.5, 11.41], [-10.88, -5.17, 12.08], [-10.88, -2.43, 13.48], [-8.71, -1.08, 14.19], [-15.23, 1.14, 14.45], [-10.88, -4.78, 14.71], [-8.71, -3.42, 15.42], [-8.71, -0.68, 16.82], [-15.23, 0.67, 17.53], [-10.88, -5.24, 17.79], [-8.71, -3.03, 18.05], [-10.88, -1.68, 18.76], [-15.23, 1.07, 20.16], [-10.88, -5.71, 20.87], [-8.71, -3.5, 21.13], [-10.88, -1.28, 21.39], [-10.88, -8.06, 22.1], [-10.88, -5.32, 23.5], [-8.7, -3.98, 24.18], [-10.88, -1.72, 24.46], [-10.88, -7.65, 24.79], [-8.7, -6.29, 25.55], [-8.7, -3.43, 26.69], [-10.88, -2.21, 27.55], [-6.52, 8.1, 27.89], [-8.7, -5.99, 28.14], [-10.88, -4.73, 27.96], [-9.55, 3.65, 40.6], [-9.82, 1.28, 39.67], [-8.46, 2.29, 37.66], [-10.91, 2.63, 36.67], [-9.82, 1.27, 34.74], [-9.55, 3.64, 33.76], [-9.55, 3.64, 30.96], [-10.37, -3.47, 31.99], [-6.83, 5.68, 40.6], [-7.1, 3.31, 39.67], [-5.74, 4.32, 37.66], [-8.19, 4.66, 36.67], [-7.1, 3.3, 34.74], [-6.83, 5.68, 33.76], [-12.27, 1.61, 30.96], [-9.28, 6.02, 31.99], [-14.99, -0.42, 40.6], [-4.38, 5.34, 39.67], [-13.9, -1.78, 37.66], [-5.47, 6.69, 36.67], [-4.38, 5.34, 34.74], [-14.99, -0.42, 33.76], [-7.92, -3.81, 30.96], [-7.64, -1.44, 31.99], [-12.27, 1.62, 40.6], [-12.54, -0.75, 39.67], [-11.18, 0.26, 37.66], [-13.63, 0.6, 36.67], [-12.54, -0.76, 34.74], [-12.27, 1.61, 33.76], [-7.37, 0.93, 30.96], [-12.54, -0.76, 31.99], [-5.2, -1.77, 40.6], [-12.0, 3.99, 39.67], [-10.64, 5.0, 37.66], [-6.56, -2.79, 36.67], [-12.0, 3.98, 34.74], [-5.2, -1.78, 33.76], [-10.09, -1.1, 30.96], [-4.92, 0.6, 31.99], [-2.48, 0.26, 40.6], [-9.28, 6.02, 39.67], [-7.92, 7.03, 37.66], [-3.84, -0.76, 36.67], [-9.28, 6.01, 34.74], [-2.48, 0.26, 33.76], [-14.99, -0.42, 30.96], [-7.1, 3.31, 31.99], [-10.64, -5.84, 40.6], [-6.56, 8.05, 39.67], [-16.08, 0.93, 37.66], [-1.12, 1.27, 36.67], [-6.56, 8.05, 34.74], [-10.64, -5.84, 33.76], [-5.2, -1.78, 30.96], [-6.56, 8.05, 31.99], [-7.92, -3.8, 40.6], [-14.72, 1.96, 39.67], [-13.36, 2.97, 37.66], [-9.28, -4.82, 36.67], [-14.72, 1.95, 34.74], [-7.92, -3.81, 33.76], [-2.48, 0.26, 30.96], [-9.82, 1.27, 31.99], [-7.37, 0.94, 40.6], [-7.64, -1.43, 39.67], [-6.28, -0.42, 37.66], [-8.73, -0.08, 36.67], [-7.64, -1.44, 34.74], [-7.37, 0.93, 33.76], [-6.83, 5.68, 30.96], [-4.38, 5.34, 31.99], [-4.65, 2.97, 40.6], [-4.92, 0.6, 39.67], [-3.56, 1.61, 37.66], [-6.01, 1.95, 36.67], [-4.92, 0.6, 34.74], [-4.65, 2.97, 33.76], [-4.65, 2.97, 30.96], [-14.72, 1.95, 31.99], [-12.81, -3.13, 40.6], [-2.2, 2.63, 39.67], [-11.72, -4.49, 37.66], [-3.29, 3.98, 36.67], [-2.2, 2.63, 34.74], [-12.81, -3.13, 33.76], [-10.64, -5.84, 30.96], [-12.0, 3.98, 31.99], [-10.09, -1.09, 40.6], [-10.36, -3.46, 39.67], [-9.0, -2.45, 37.66], [-11.45, -2.11, 36.67], [-10.37, -3.47, 34.74], [-10.09, -1.1, 33.76], [-12.81, -3.13, 30.96], [-2.2, 2.63, 31.99]], "relaxed_positions_A": [[-13.06, 2.37, 7.58], [-10.88, 3.65, 7.4], [-6.53, -2.33, 7.66], [-4.36, -0.15, 8.02], [-10.88, 1.09, 8.91], [-10.88, 3.97, 10.0], [-6.53, -2.82, 10.78], [-4.35, -0.63, 11.11], [-10.88, 1.63, 11.41], [-13.06, 2.96, 12.08], [-6.53, -2.43, 13.48], [-4.35, -1.08, 14.19], [-10.88, 1.14, 14.45], [-6.53, -4.78, 14.71], [-10.88, 4.71, 15.42], [-4.35, -0.68, 16.82], [-10.88, 0.67, 17.53], [-13.06, 2.89, 17.79], [-4.35, -3.03, 18.05], [-6.53, -1.68, 18.76], [-10.88, 1.07, 20.16], [-13.06, 2.42, 20.87], [-10.88, 4.63, 21.13], [-6.53, -1.28, 21.39], [-13.06, 0.07, 22.1], [-13.06, 2.81, 23.5], [-10.88, 4.16, 24.19], [-6.53, -1.73, 24.46], [-13.06, 0.45, 24.77], [-10.89, 1.79, 25.41], [-10.92, 4.65, 26.75], [-6.55, -2.2, 27.53], [-13.06, -0.06, 27.93], [-10.91, 2.17, 27.96], [-6.5, -4.6, 28.48], [-8.71, 2.37, 7.58], [-6.53, 3.65, 7.4], [-8.71, 5.8, 7.66], [-6.53, 7.98, 8.02], [-6.53, 1.09, 8.91], [-6.53, 3.97, 10.0], [-8.71, 5.31, 10.78], [-6.53, 7.5, 11.11], [-6.53, 1.63, 11.41], [-8.71, 2.96, 12.08], [-8.71, 5.7, 13.48], [-6.53, 7.05, 14.19], [-6.53, 1.14, 14.45], [-8.71, 3.35, 14.71], [-6.53, 4.71, 15.42], [-6.53, 7.45, 16.82], [-6.53, 0.67, 17.53], [-8.71, 2.89, 17.79], [-6.53, 5.1, 18.05], [-8.71, 6.45, 18.76], [-6.53, 1.07, 20.16], [-8.71, 2.42, 20.87], [-6.53, 4.63, 21.13], [-2.18, -1.28, 21.39], [-8.71, 0.07, 22.1], [-8.71, 2.81, 23.5], [-6.54, 4.17, 24.18], [-8.71, 6.41, 24.47], [-8.71, 0.45, 24.74], [-6.53, 1.8, 25.41], [-6.57, 4.67, 26.73], [-8.74, 5.95, 27.56], [-8.73, -0.03, 27.86], [-6.59, 2.2, 27.96], [-8.74, 3.5, 28.27], [-4.35, 2.37, 7.58], [-13.06, -4.48, 7.4], [-15.24, -2.33, 7.66], [-13.06, -0.15, 8.02], [-2.18, 1.09, 8.91], [-13.06, -4.16, 10.0], [-4.35, 5.31, 10.78], [-13.06, -0.63, 11.11], [-2.18, 1.63, 11.41], [-4.35, 2.96, 12.08], [-15.23, -2.43, 13.48], [-13.06, -1.08, 14.19], [-2.18, 1.14, 14.45], [-4.35, 3.35, 14.71], [-13.06, -3.42, 15.42], [-13.06, -0.68, 16.82], [-2.18, 0.67, 17.53], [-4.35, 2.89, 17.79], [-13.06, -3.03, 18.05], [-15.23, -1.68, 18.76], [-2.18, 1.07, 20.16], [-4.35, 2.42, 20.87], [-13.06, -3.5, 21.13], [-15.23, -1.28, 21.39], [-4.35, 0.07, 22.1], [-4.35, 2.81, 23.5], [-13.07, -3.98, 24.19], [-15.24, -1.73, 24.47], [-4.35, 0.47, 24.78], [-2.17, 1.81, 25.49], [-13.06, -3.52, 26.75], [-15.26, -2.21, 27.54], [-4.38, 0.0, 27.93], [-2.18, 2.22, 28.08], [-4.39, 3.49, 28.25], [-10.88, -5.76, 7.58], [-8.71, -4.48, 7.4], [-10.88, -2.33, 7.66], [-8.71, -0.15, 8.02], [-15.24, 1.09, 8.91], [-8.71, -4.16, 10.0], [-10.88, -2.82, 10.78], [-8.71, -0.63, 11.11], [-8.71, -6.5, 11.41], [-10.88, -5.17, 12.08], [-10.88, -2.43, 13.48], [-8.71, -1.08, 14.19], [-15.23, 1.14, 14.45], [-10.88, -4.78, 14.71], [-8.71, -3.42, 15.42], [-8.71, -0.68, 16.82], [-15.23, 0.67, 17.53], [-10.88, -5.24, 17.79], [-8.71, -3.03, 18.05], [-10.88, -1.68, 18.76], [-15.23, 1.07, 20.16], [-10.88, -5.71, 20.87], [-8.71, -3.5, 21.13], [-10.88, -1.28, 21.39], [-10.88, -8.06, 22.1], [-10.88, -5.32, 23.5], [-8.7, -3.99, 24.19], [-10.89, -1.75, 24.45], [-10.88, -7.65, 24.81], [-8.69, -6.33, 25.48], [-8.68, -3.54, 26.76], [-10.89, -2.24, 27.51], [-6.54, 8.1, 27.99], [-8.66, -5.97, 28.07], [-10.84, -4.63, 28.37], [-9.54, 3.66, 40.58], [-9.81, 1.29, 39.64], [-8.45, 2.3, 37.64], [-10.9, 2.64, 36.64], [-9.81, 1.28, 34.72], [-9.54, 3.66, 33.74], [-9.54, 3.65, 30.93], [-10.34, -3.47, 31.94], [-6.82, 5.69, 40.58], [-7.09, 3.32, 39.64], [-5.73, 4.33, 37.64], [-8.18, 4.67, 36.64], [-7.09, 3.32, 34.72], [-6.82, 5.68, 33.74], [-12.24, 1.62, 30.98], [-9.27, 6.01, 31.97], [-14.98, -0.41, 40.58], [-4.37, 5.35, 39.64], [-13.89, -1.77, 37.64], [-5.46, 6.7, 36.64], [-4.37, 5.35, 34.72], [-14.98, -0.41, 33.74], [-7.9, -3.77, 30.91], [-7.63, -1.42, 31.98], [-12.26, 1.63, 40.58], [-12.53, -0.74, 39.64], [-11.17, 0.27, 37.64], [-13.62, 0.6, 36.64], [-12.53, -0.76, 34.72], [-12.26, 1.62, 33.76], [-7.34, 0.94, 30.96], [-12.53, -0.74, 31.99], [-5.19, -1.76, 40.58], [-11.98, 4.0, 39.64], [-10.62, 5.01, 37.64], [-6.55, -2.78, 36.64], [-11.99, 3.99, 34.71], [-5.18, -1.77, 33.74], [-10.1, -1.09, 30.93], [-4.9, 0.61, 31.99], [-2.47, 0.27, 40.58], [-9.26, 6.03, 39.64], [-7.9, 7.04, 37.64], [-3.82, -0.75, 36.64], [-9.26, 6.03, 34.72], [-2.46, 0.27, 33.75], [-14.99, -0.42, 30.94], [-7.1, 3.33, 31.95], [-10.63, -5.83, 40.58], [-6.54, 8.06, 39.64], [-16.07, 0.94, 37.64], [-1.1, 1.28, 36.64], [-6.54, 8.06, 34.72], [-10.63, -5.83, 33.74], [-5.19, -1.76, 30.93], [-6.55, 8.07, 31.98], [-7.91, -3.79, 40.58], [-14.71, 1.97, 39.64], [-13.35, 2.98, 37.64], [-9.27, -4.82, 36.64], [-14.71, 1.96, 34.72], [-7.91, -3.8, 33.73], [-2.46, 0.25, 30.95], [-9.79, 1.29, 31.98], [-7.36, 0.95, 40.58], [-7.63, -1.42, 39.64], [-6.27, -0.41, 37.64], [-8.72, -0.07, 36.64], [-7.63, -1.43, 34.72], [-7.36, 0.94, 33.76], [-6.82, 5.7, 30.92], [-4.37, 5.33, 31.96], [-4.64, 2.98, 40.58], [-4.91, 0.61, 39.64], [-3.55, 1.62, 37.64], [-6.0, 1.96, 36.64], [-4.91, 0.6, 34.72], [-4.64, 2.98, 33.74], [-4.65, 2.96, 30.93], [-14.7, 1.97, 31.94], [-12.8, -3.12, 40.58], [-2.19, 2.64, 39.64], [-11.71, -4.48, 37.64], [-3.28, 3.99, 36.64], [-2.19, 2.64, 34.71], [-12.81, -3.13, 33.73], [-10.62, -5.84, 30.94], [-11.98, 3.99, 31.95], [-10.08, -1.08, 40.58], [-10.35, -3.45, 39.64], [-8.99, -2.44, 37.64], [-11.44, -2.11, 36.64], [-10.36, -3.46, 34.71], [-10.08, -1.09, 33.74], [-12.8, -3.09, 30.92], [-2.2, 2.66, 31.93]], "largest_force_eV_per_A": 0.039}, "notes_on_the_results": {"warnings": ["The joined cell has rearranged, moving an atom of Nb in NbAs by 2.1 Å, and another search could end elsewhere.", "Alone, the slab of NbAs has rearranged, moving an atom of Nb by 2.1 Å, much as in the joined cell. Its bare levels are that slab's, and the work is measured against it.", "The new slab is one more start, and not a search of the face's reconstructions, and the second joined cell is one more placing. A lower joined cell would have a higher work, and could have another line-up and dipole. The comparison with measurements had each search's own bare slabs and joined cell, so it doesn't test a work that is found this way."]}, "run_times": ["structure search with the learned potential PET-MAD and D3 (236 atoms): 496 s on 16 vCPUs (AMD EPYC).", "r²SCAN+rVV10 potentials and edges of a bulk crystal in our DFT code (5 atoms): 6 s on 16 vCPUs (AMD EPYC).", "HSE06 band edges of a bulk crystal in our DFT code (5 atoms): 7 s on 16 vCPUs (AMD EPYC).", "r²SCAN+rVV10 relaxation of a slab in our DFT code, 3 runs (96 to 236 atoms): 249 to 3,878 s each on 16 vCPUs (Intel Xeon).", "r²SCAN+rVV10 single point of a slab in our DFT code, 2 runs (140 to 236 atoms): 503 to 1,061 s each on 60 vCPUs (Intel Xeon).", "r²SCAN+rVV10 single point of a slab in our DFT code (96 atoms): 168 s on 16 vCPUs (AMD EPYC).", "r²SCAN+rVV10 single point of a slab in our DFT code, 2 runs (140 to 236 atoms): 104 to 426 s each on 32 vCPUs (AMD EPYC).", "r²SCAN+rVV10 single point of a slab in our DFT code, 2 runs (96 atoms): 97 to 202 s each on 16 vCPUs (AMD EPYC, Intel Xeon).", "potentials and band edges of a bulk crystal in our DFT code, in r²SCAN+rVV10 (5 atoms): 3 s on 16 vCPUs (AMD EPYC).", "r²SCAN+rVV10 relaxation of a slab in our DFT code (96 atoms): 112 s on 16 vCPUs (AMD EPYC).", "search of a film's placings with the learned potential PET-MAD and D3 (236 atoms): 76 s on 16 vCPUs (Intel Xeon).", "r²SCAN+rVV10 relaxation of a slab in our DFT code (236 atoms): 343 s on 32 vCPUs (AMD EPYC).", "r²SCAN+rVV10 single point of a slab in our DFT code (236 atoms): 388 s on 60 vCPUs (AMD EPYC).", "HSE06 band edges of Ag₂BaS₂, at listed points and over the zone, in our DFT code (5 atoms): 13 s on 16 vCPUs (Intel Xeon)."]}